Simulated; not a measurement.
{"material": "Fm-3m NiSi₂(111) on R3m InGaZnO₄(11-20)", "family": "metals on semiconductors and insulators", "design": {"substrate": "InGaZnO4", "film": "NiSi2", "fit": 1}, "method": "One abrupt interface between two stoichiometric slabs in vacuum, at 0 K, with the film strained to the substrate. Indices are on the axes of each space group's standard setting. Each crystal was relaxed beforehand in r²SCAN+rVV10 in VASP. The learned potential PET-MAD ranked its faces and endings, and with D3 chose the arrangement, and but for magnetic metals and some other magnets set the film's thinning and inner displacements and each slab's far face, which DFT holds as they are. r²SCAN+rVV10 in our DFT code (PAW, 480 eV, dipole correction) relaxed up to 6 Å on each side of the interface, and the same atoms of each slab alone, for up to three pairs of endings. The values are those of the pair with the highest work of separation less the cost of its two cuts, which is the potential's less what the bare slabs gain in DFT. Band edges are those of the unstrained bulk crystals in HSE06, plus any spin–orbit shift from r²SCAN in VASP, lined up by the atoms' potentials in each slab's middle, and followed to the interface along any field there.", "check_against_measurements": {"summary": "The barriers were compared with published measurements on 249 pairs, whatever face was measured and with a pair's two barriers related by its measured gap, and were 0.45 eV off for electrons and 0.53 for holes (root mean square), with the largest misses on wide gaps. Their differences between two substrates under one metal beat predicting none, though for electrons only narrowly without the gaps of over 5 eV, but those between two metals on one substrate didn't: they were 0.44 eV off against 0.38, though 70% of those measured at 0.2 eV or more had the right sign. The works were compared with those of 62 pairs, mostly from liquid drops on ceramics or glass and then raised by 28% (the median by which the solid metals' calculated surface energies exceed their liquids' measured surface tensions), and were 0.76 J/m² too high on average, most of all on nitrides, SiC and diamond, and their differences were worse than predicting none (1.04 against 0.54 J/m²). The dipole is unchecked. Where two metals' barriers were calculated to differ by 0.65 eV or more, the measured difference was typically a third of that, so a ranking of metals is the calculation's, and may not hold in real contacts. The 25 electron barriers that were calculated at 0.6 eV or less, with 1.5 eV or more for holes, were 0.5 eV too low on average. About a fifth of the library was added after this comparison: most of its magnets, ordered alloys and semimetals, every crystal of over 24 atoms, and those with Pr, Nd or a noble gas. Eleven electron barriers with those metals, seven of them Cr's, were then 0.77 eV off, or 0.43 without Cr on BN, which was 2.2 eV too low. Three more were stopped unfinished.", "properties": {"electron barrier": {"bar": "missed, with an error in a change of substrate of 0.63 eV, against a bar of 0.40 and 1.31 for predicting no change", "least_change_taken_as_resolved": "0.65 eV"}, "hole barrier": {"bar": "missed, with an error in a change of substrate of 0.80 eV, against a bar of 0.40 and 1.71 for predicting no change", "least_change_taken_as_resolved": "0.8 eV"}}, "failed": {"a barrier's change between two metals on one substrate": "an error of 0.44 eV, against a bar of 0.40 and 0.38 for predicting no change", "work of separation": "an error in a change of 1.04 J/m², against a bar of 0.45 and 0.54 for predicting no change"}}, "known_limit": "Against measurements of liquid metals on crystals with a gap, this method's works of separation did worse than predicting no change. They are those of ideal, clean faces, and can be many times the measured ones, above all on diamond, SiC and nitrides. Our DFT code often warns that a k-mesh, which is shifted off Γ, lacks the crystal's symmetry. For 107 bulk crystals with that warning, the HSE06 gaps were within 0.1 eV of VASP's. Its effect on the slabs is untested.", "warnings": ["InGaZnO₄ is a small ordered cell, which stands for a crystal whose mixed atoms are usually disordered. Its gap and band edges may differ from a random one's by a few tenths of an eV.", "Nothing tests how far the two crystals would react in time, or whether this interface could be grown. Other faces, endings or oxygen contents can give very different values."], "caution": "Some of these results are doubtful; see the notes after them.", "substrate": {"formula": "InGaZnO4", "space_group": "R3m", "lattice_lengths_A": [3.31, 3.31, 25.721], "face": "(11-20)", "cells_in_the_ending": 1, "outer_planes_before_relaxing": "InGaZnO₄, InGaZnO₄ at 1.7 Å", "on_the_relaxed_bare_face": "each element's outermost atom lies at a depth of 0.0 Å for O, 0.3 Å for In, 0.3 Å for Ga and 0.4 Å for Zn", "hse06_gap_eV": 2.99, "r2scan_rvv10_gap_without_spin_orbit_coupling_eV": 1.71, "spin_orbit_coupling_included": true, "bare_ionisation_energy_eV": 7.15, "bare_electron_affinity_eV": 4.16}, "film": {"formula": "NiSi2", "space_group": "Fm-3m", "lattice_lengths_A": [5.375, 5.375, 5.375], "face": "(111)", "cells_in_the_ending": 1, "outer_planes_before_relaxing": "Si, Ni at 0.8 Å, Si at 1.6 Å", "on_the_relaxed_bare_face": "each element's outermost atom lies at a depth of 0.0 Å for Si and 0.7 Å for Ni", "note": "The lattice lengths are the unstrained crystal's, and the bare levels the strained film's.", "bare_work_function_eV": 4.6}, "fit": "12 cells of NiSi₂(111) on 3 of InGaZnO₄(11-20), with [01-1] along [4-40-1], in 147.5 Å² and 375 atoms; the film is strained by +0.8% and −2.5% in the plane and +0.8% along its normal", "values": {"electron_barrier_eV": -0.13, "hole_barrier_eV": 3.12, "work_of_separation_J_per_m2": 1.6, "shortest_distance_across_A": 1.68, "interface_dipole_eV": 0.57}, "standard_errors": {"electron_barrier_eV": 0.2, "hole_barrier_eV": 0.2, "interface_dipole_eV": 0.2}, "definitions": {"electron_barrier_eV": "The substrate's conduction edge less the Fermi level.", "hole_barrier_eV": "The Fermi level less the substrate's valence edge.", "work_of_separation_J_per_m2": "The energy to part the interface into two relaxed slabs, with the film still strained.", "shortest_distance_across_A": "The shortest distance between an atom of the substrate and one of the film.", "interface_dipole_eV": "How far joining raises the film's levels against the substrate's, from where a common vacuum level puts them.", "standard_errors": "Rough allowances for tied endings, a field in a slab, charge in r²SCAN's bands or a semimetal's gap on the k-mesh. They aren't statistical, and leave out the method's own error."}, "search": ["the learned potential PET-MAD, with D3's dispersion, relaxed 32 placings, and has a work of separation of 1.75 J/m² for this one", "InGaZnO₄ ends, before relaxing and in one cell of its face, in InGaZnO₄, InGaZnO₄ at 1.7 Å", "NiSi₂ ends, before relaxing and in one cell of its face, in Si, Ni at 0.8 Å, Si at 1.6 Å"], "other_endings": [], "bonding": "shortest distance across 1.68 Å (Si–O, the film's atom first); contacts within 1.17 times their covalent radii and 0.7 Å of both atoms' shortest: Si–O 5.4 per nm² at 1.68–1.79 Å, Si–Ga 1.4 per nm² at 2.32–2.39 Å, Si–Zn 0.7 per nm² at 2.36 Å, Si–In 1.4 per nm² at 2.50–2.52 Å, Ni–Zn 0.7 per nm² at 2.52 Å, Ni–In 0.7 per nm² at 2.64 Å", "structure": {"cell_A": [[7.644, 8.574, 0.0], [-9.555, 8.574, 0.0], [0.0, 0.0, 43.2]], "symbols": "Zn In Ga O O O O Zn In Ga O O O O Zn In Ga O O O O Zn In Ga O O O O Zn In Ga O O O O Zn In Ga O O O O Zn In Ga O O O O Zn In Ga O O O O Zn In Ga O O O O Zn In Ga O O O O Zn In Ga O O O O Zn In Ga O O O O Zn In Ga O O O O Zn In Ga O O O O Zn In Ga O O O O Zn In Ga O O O O Zn In Ga O O O O Zn In Ga O O O O Zn In Ga O O O O Zn In Ga O O O O Zn In Ga O O O O Zn In Ga O O O O Zn In Ga O O O O Zn In Ga O O O O Zn In Ga O O O O Zn In Ga O O O O Zn In Ga O O O O Zn In Ga O O O O Zn In Ga O O O O Zn In Ga O O O O Zn In Ga O O O O Zn In Ga O O O O Zn In Ga O O O O Si Ni Si Si Ni Si Si Ni Si Si Ni Si Si Ni Si Si Ni Si Si Ni Si Si Ni Si Si Ni Si Si Ni Si Si Ni Si Si Ni Si Si Ni Si Si Ni Si Si Ni Si Si Ni Si Si Ni Si Si Ni Si Si Ni Si Si Ni Si Si Ni Si Si Ni Si Si Ni Si Si Ni Si Si Ni Si Si Ni Si Si Ni Si Si Ni Si Si Ni Si Si Ni Si Si Ni Si Si Ni Si Si Ni Si Si Ni Si Si Ni Si Si Ni Si Si Ni Si Si Ni Si Si Ni Si Si Ni Si Si Ni Si Si Ni Si Si Ni Si Si Ni Si Si Ni Si Si Ni Si Si Ni Si Si Ni Si", "substrate_atoms": 231, "positions_from_the_learned_potential_A": [[2.28, 8.85, 7.2], [-1.89, 12.01, 7.09], [-0.19, 14.59, 7.1], [-2.04, 14.31, 6.97], [-7.63, 7.83, 6.86], [0.07, 12.75, 6.83], [2.22, 10.71, 6.94], [-0.9, 8.57, 8.48], [0.98, 11.62, 8.5], [-4.81, 6.09, 8.58], [-6.7, 6.1, 8.64], [-4.71, 8.07, 8.47], [-2.94, 12.71, 8.81], [-0.91, 10.57, 8.5], [1.93, 8.55, 10.25], [-1.91, 11.54, 10.26], [-0.01, 14.63, 10.26], [-1.91, 14.75, 10.24], [-7.6, 8.07, 10.19], [-0.03, 12.67, 10.22], [1.89, 10.51, 10.23], [-0.96, 8.58, 11.89], [0.96, 11.61, 11.89], [-4.78, 6.06, 11.89], [-6.69, 6.07, 11.89], [-4.78, 8.02, 11.89], [-2.87, 12.68, 11.89], [-0.96, 10.55, 11.89], [1.91, 8.58, 13.54], [-1.91, 11.61, 13.54], [0.0, 14.63, 13.54], [-1.91, 14.65, 13.54], [-7.64, 8.02, 13.54], [0.0, 12.68, 13.54], [1.91, 10.55, 13.54], [-0.96, 8.58, 15.2], [0.96, 11.61, 15.2], [-4.78, 6.06, 15.2], [-6.69, 6.07, 15.2], [-4.78, 8.02, 15.2], [-2.87, 12.68, 15.2], [-0.96, 10.55, 15.2], [1.91, 8.58, 16.85], [-1.91, 11.61, 16.85], [-0.0, 14.63, 16.85], [-1.91, 14.65, 16.85], [-7.64, 8.02, 16.85], [-0.0, 12.68, 16.85], [1.91, 10.55, 16.85], [-0.96, 8.58, 18.51], [0.96, 11.61, 18.51], [-4.78, 6.06, 18.51], [-6.69, 6.07, 18.51], [-4.78, 8.02, 18.51], [-2.87, 12.68, 18.51], [-0.96, 10.55, 18.51], [1.94, 8.51, 20.1], [-1.91, 11.7, 20.15], [-0.03, 14.61, 20.11], [-1.94, 14.57, 20.15], [-7.68, 8.01, 20.15], [0.01, 12.67, 20.22], [1.92, 10.47, 20.15], [-0.89, 8.53, 21.83], [0.93, 11.41, 21.78], [-4.66, 6.01, 21.72], [-6.54, 6.18, 21.63], [-4.55, 7.98, 21.85], [-2.81, 12.7, 22.03], [-0.97, 10.57, 21.78], [1.98, 8.45, 23.38], [-1.77, 11.44, 23.54], [0.22, 14.75, 23.26], [-1.47, 15.21, 22.94], [-6.32, 7.46, 23.96], [-0.08, 13.04, 23.9], [1.03, 10.15, 23.75], [-3.46, 8.85, 7.2], [1.93, 3.44, 7.09], [3.63, 6.02, 7.1], [1.78, 5.73, 6.97], [3.84, 7.83, 6.86], [-5.67, 12.75, 6.83], [-3.51, 10.71, 6.94], [-6.64, 8.57, 8.48], [-4.75, 11.62, 8.5], [-2.9, 14.66, 8.58], [4.77, 6.1, 8.64], [6.76, 8.07, 8.47], [0.88, 4.14, 8.81], [-6.64, 10.57, 8.5], [-3.8, 8.55, 10.25], [1.91, 2.96, 10.26], [3.82, 6.05, 10.26], [1.92, 6.18, 10.24], [3.87, 8.07, 10.19], [-5.77, 12.67, 10.22], [-3.84, 10.51, 10.23], [-6.69, 8.58, 11.89], [-4.78, 11.61, 11.89], [-2.87, 14.63, 11.89], [4.78, 6.07, 11.89], [6.69, 8.02, 11.89], [0.96, 4.11, 11.89], [-6.69, 10.55, 11.89], [-3.82, 8.58, 13.54], [1.91, 3.03, 13.54], [3.82, 6.06, 13.54], [1.91, 6.07, 13.54], [3.82, 8.02, 13.54], [-5.73, 12.68, 13.54], [-3.82, 10.55, 13.54], [-6.69, 8.58, 15.2], [-4.78, 11.61, 15.2], [-2.87, 14.63, 15.2], [4.78, 6.07, 15.2], [6.69, 8.02, 15.2], [0.96, 4.11, 15.2], [-6.69, 10.55, 15.2], [-3.82, 8.58, 16.85], [1.91, 3.03, 16.85], [3.82, 6.06, 16.85], [1.91, 6.07, 16.85], [3.82, 8.02, 16.85], [-5.73, 12.68, 16.85], [-3.82, 10.55, 16.85], [-6.69, 8.58, 18.51], [-4.78, 11.61, 18.51], [-2.87, 14.63, 18.51], [4.78, 6.07, 18.51], [6.69, 8.02, 18.51], [0.96, 4.11, 18.51], [-6.69, 10.55, 18.51], [-3.72, 8.59, 20.1], [1.97, 3.08, 20.14], [3.86, 6.07, 20.19], [1.94, 6.05, 20.18], [3.84, 8.05, 20.21], [-5.65, 12.7, 20.18], [-3.76, 10.56, 20.22], [-6.41, 8.53, 21.52], [-4.7, 11.61, 21.85], [-2.85, 14.7, 21.81], [4.76, 6.21, 21.92], [6.51, 8.13, 21.68], [1.03, 4.1, 21.88], [-6.54, 10.42, 21.7], [-3.89, 8.46, 23.6], [1.98, 2.78, 23.37], [4.01, 5.74, 23.58], [2.03, 6.3, 23.69], [3.86, 8.73, 23.79], [-5.91, 12.62, 23.15], [-3.84, 10.51, 23.71], [-9.19, 8.85, 7.2], [-3.8, 3.44, 7.09], [-2.1, 6.02, 7.1], [-3.95, 5.73, 6.97], [-1.9, 7.83, 6.86], [-1.84, 4.18, 6.83], [0.31, 2.14, 6.94], [4.83, 8.57, 8.48], [-0.93, 3.05, 8.5], [0.92, 6.09, 8.58], [-0.96, 6.1, 8.64], [1.03, 8.07, 8.47], [2.79, 12.71, 8.81], [4.82, 10.57, 8.5], [-1.89, 17.13, 10.25], [3.82, 11.54, 10.26], [-1.92, 6.05, 10.26], [-3.82, 6.18, 10.24], [-1.86, 8.07, 10.19], [-1.95, 4.1, 10.22], [-0.02, 1.94, 10.23], [4.78, 8.58, 11.89], [-0.96, 3.03, 11.89], [0.96, 6.06, 11.89], [-0.96, 6.07, 11.89], [0.96, 8.02, 11.89], [2.87, 12.68, 11.89], [4.78, 10.55, 11.89], [-0.0, 0.01, 13.54], [3.82, 11.61, 13.54], [-1.91, 6.06, 13.54], [-3.82, 6.07, 13.54], [-1.91, 8.02, 13.54], [-1.91, 4.11, 13.54], [0.0, 1.97, 13.54], [4.78, 8.58, 15.2], [-0.96, 3.03, 15.2], [0.96, 6.06, 15.2], [-0.96, 6.07, 15.2], [0.96, 8.02, 15.2], [2.87, 12.68, 15.2], [4.78, 10.55, 15.2], [-0.0, 0.01, 16.85], [3.82, 11.61, 16.85], [-1.91, 6.06, 16.85], [-3.82, 6.07, 16.85], [-1.91, 8.02, 16.85], [-1.91, 4.11, 16.85], [0.0, 1.97, 16.85], [4.78, 8.58, 18.51], [-0.96, 3.03, 18.51], [0.96, 6.06, 18.51], [-0.96, 6.07, 18.51], [0.96, 8.02, 18.51], [2.87, 12.68, 18.51], [4.78, 10.55, 18.51], [-0.01, 0.04, 20.12], [3.82, 11.62, 20.13], [-1.85, 6.01, 20.19], [-3.76, 6.0, 20.09], [-1.84, 7.99, 20.21], [-1.86, 4.08, 20.24], [0.07, 2.0, 20.09], [4.7, 8.71, 21.87], [-0.86, 2.92, 21.79], [1.02, 5.99, 21.85], [-0.88, 6.06, 21.89], [1.02, 7.96, 21.81], [2.63, 12.56, 21.76], [4.74, 10.72, 21.92], [7.51, 8.49, 23.35], [3.85, 11.96, 23.42], [-1.73, 5.72, 23.58], [-3.46, 5.54, 23.0], [-1.83, 8.56, 23.55], [-1.43, 3.81, 23.83], [0.27, 1.7, 23.01], [-4.22, 6.26, 36.37], [1.37, 14.1, 35.6], [-5.79, 7.66, 34.86], [1.36, 14.11, 33.31], [-5.79, 7.67, 32.5], [-4.19, 6.22, 31.73], [-5.8, 7.66, 30.2], [-4.19, 6.25, 29.43], [1.41, 14.08, 28.69], [-4.17, 6.24, 27.03], [1.4, 14.03, 26.47], [-5.87, 7.58, 25.55], [0.56, 1.97, 36.37], [6.14, 9.82, 35.6], [-1.01, 3.37, 34.86], [6.14, 9.82, 33.31], [-1.02, 3.38, 32.5], [0.59, 1.93, 31.73], [-1.01, 3.41, 30.18], [0.57, 1.96, 29.4], [6.16, 9.79, 28.6], [0.55, 1.95, 27.03], [6.12, 9.81, 26.31], [-1.05, 3.4, 25.46], [-5.34, 9.83, 36.37], [-7.39, 9.1, 35.6], [-6.9, 11.23, 34.86], [-7.4, 9.11, 33.31], [-6.91, 11.24, 32.5], [-5.3, 9.79, 31.73], [-6.92, 11.24, 30.17], [-5.29, 9.77, 29.43], [-7.38, 9.06, 28.73], [-5.31, 9.75, 27.09], [-7.37, 9.03, 26.52], [-6.89, 11.15, 25.75], [-1.67, 9.12, 36.37], [-3.73, 8.39, 35.6], [-3.24, 10.51, 34.86], [-3.74, 8.39, 33.31], [-3.25, 10.52, 32.5], [-1.64, 9.08, 31.73], [-3.24, 10.51, 30.18], [-1.65, 9.08, 29.36], [-3.69, 8.33, 28.52], [-1.67, 9.07, 27.0], [-3.73, 8.32, 26.15], [-3.52, 10.5, 25.4], [-0.56, 5.54, 36.37], [-2.62, 4.81, 35.6], [-2.12, 6.94, 34.86], [-2.62, 4.82, 33.31], [-2.13, 6.95, 32.5], [-0.53, 5.51, 31.73], [-2.13, 6.97, 30.18], [-0.51, 5.55, 29.42], [-2.56, 4.82, 28.67], [-0.55, 5.62, 26.98], [-2.57, 4.8, 26.48], [-1.74, 7.61, 24.92], [3.11, 4.83, 36.37], [1.05, 4.1, 35.6], [1.54, 6.23, 34.86], [1.04, 4.11, 33.31], [1.53, 6.24, 32.5], [3.14, 4.79, 31.73], [1.53, 6.25, 30.18], [3.12, 4.79, 29.42], [1.04, 4.11, 28.57], [3.1, 4.8, 27.04], [1.02, 4.12, 26.29], [1.58, 6.22, 25.41], [-2.79, 12.69, 36.37], [-4.85, 11.96, 35.6], [-4.35, 14.09, 34.86], [-4.85, 11.97, 33.31], [-4.36, 14.1, 32.5], [-2.75, 12.65, 31.73], [-4.36, 14.09, 30.17], [-2.74, 12.63, 29.43], [-4.82, 11.92, 28.7], [-2.77, 12.6, 27.07], [-4.84, 11.92, 26.49], [-4.28, 14.04, 25.59], [0.88, 11.97, 36.37], [-1.18, 11.24, 35.6], [-0.69, 13.37, 34.86], [-1.19, 11.25, 33.31], [-0.7, 13.38, 32.5], [0.91, 11.94, 31.73], [-0.7, 13.37, 30.19], [0.88, 11.92, 29.39], [-1.17, 11.19, 28.51], [0.88, 11.88, 27.03], [-1.26, 11.15, 26.12], [-0.56, 13.28, 25.54], [1.99, 8.4, 36.37], [-0.07, 7.67, 35.6], [0.42, 9.8, 34.86], [-0.07, 7.68, 33.31], [0.42, 9.81, 32.5], [2.02, 8.36, 31.73], [0.41, 9.8, 30.17], [2.02, 8.36, 29.43], [-0.01, 7.66, 28.53], [2.08, 8.37, 27.03], [0.08, 7.77, 26.24], [0.58, 9.91, 25.35], [5.65, 7.69, 36.37], [3.59, 6.96, 35.6], [4.09, 9.08, 34.86], [3.59, 6.96, 33.31], [4.08, 9.09, 32.5], [5.69, 7.65, 31.73], [4.09, 9.09, 30.18], [5.69, 7.65, 29.39], [3.61, 6.92, 28.65], [5.72, 7.63, 26.99], [3.64, 6.9, 26.4], [4.1, 9.02, 25.43], [-0.24, 15.55, 36.37], [-2.3, 14.82, 35.6], [-1.81, 16.94, 34.86], [-2.3, 14.82, 33.31], [-1.81, 16.95, 32.5], [-0.21, 15.51, 31.73], [-1.83, 16.97, 30.18], [-0.22, 15.5, 29.45], [-2.26, 14.75, 28.63], [-0.21, 15.49, 27.1], [-2.2, 14.69, 26.36], [-1.78, 16.9, 25.65], [4.54, 11.26, 36.37], [2.48, 10.53, 35.6], [2.97, 12.66, 34.86], [2.48, 10.54, 33.31], [2.96, 12.67, 32.5], [4.57, 11.22, 31.73], [2.95, 12.67, 30.18], [4.58, 11.25, 29.44], [2.52, 10.48, 28.68], [4.58, 11.26, 27.08], [2.55, 10.47, 26.46], [3.03, 12.63, 25.7]], "relaxed_positions_A": [[2.28, 8.85, 7.2], [-1.89, 12.01, 7.09], [-0.19, 14.59, 7.1], [-2.04, 14.31, 6.97], [-7.63, 7.83, 6.86], [0.07, 12.75, 6.83], [2.22, 10.71, 6.94], [-0.9, 8.57, 8.48], [0.98, 11.62, 8.5], [-4.81, 6.09, 8.58], [-6.7, 6.1, 8.64], [-4.71, 8.07, 8.47], [-2.94, 12.71, 8.81], [-0.91, 10.57, 8.5], [1.93, 8.55, 10.25], [-1.91, 11.54, 10.26], [-0.01, 14.63, 10.26], [-1.91, 14.75, 10.24], [-7.6, 8.07, 10.19], [-0.03, 12.67, 10.22], [1.89, 10.51, 10.23], [-0.96, 8.58, 11.89], [0.96, 11.61, 11.89], [-4.78, 6.06, 11.89], [-6.69, 6.07, 11.89], [-4.78, 8.02, 11.89], [-2.87, 12.68, 11.89], [-0.96, 10.55, 11.89], [1.91, 8.58, 13.54], [-1.91, 11.61, 13.54], [0.0, 14.63, 13.54], [-1.91, 14.65, 13.54], [-7.64, 8.02, 13.54], [0.0, 12.68, 13.54], [1.91, 10.55, 13.54], [-0.96, 8.58, 15.2], [0.96, 11.61, 15.2], [-4.78, 6.06, 15.2], [-6.69, 6.07, 15.2], [-4.78, 8.02, 15.2], [-2.87, 12.68, 15.2], [-0.96, 10.55, 15.2], [1.91, 8.58, 16.85], [-1.91, 11.61, 16.85], [0.0, 14.63, 16.85], [-1.91, 14.65, 16.85], [-7.64, 8.02, 16.85], [0.0, 12.68, 16.85], [1.91, 10.55, 16.85], [-0.96, 8.58, 18.51], [0.96, 11.61, 18.51], [-4.78, 6.06, 18.51], [-6.69, 6.07, 18.51], [-4.78, 8.02, 18.51], [-2.87, 12.68, 18.51], [-0.96, 10.55, 18.51], [1.94, 8.53, 20.1], [-1.92, 11.7, 20.16], [-0.02, 14.62, 20.13], [-1.93, 14.58, 20.13], [-7.66, 8.01, 20.16], [0.01, 12.67, 20.21], [1.91, 10.48, 20.14], [-0.89, 8.53, 21.82], [0.93, 11.42, 21.8], [-4.65, 6.01, 21.72], [-6.53, 6.16, 21.64], [-4.55, 7.98, 21.84], [-2.8, 12.7, 22.01], [-0.98, 10.56, 21.76], [1.94, 8.44, 23.39], [-1.76, 11.41, 23.53], [0.24, 14.74, 23.28], [-1.44, 15.21, 22.89], [-6.4, 7.59, 23.89], [-0.09, 13.01, 23.86], [0.98, 10.13, 23.72], [-3.46, 8.85, 7.2], [1.93, 3.44, 7.09], [3.63, 6.02, 7.1], [1.78, 5.73, 6.97], [3.84, 7.83, 6.86], [-5.67, 12.75, 6.83], [-3.51, 10.71, 6.94], [-6.64, 8.57, 8.48], [-4.75, 11.62, 8.5], [-2.9, 14.66, 8.58], [4.77, 6.1, 8.64], [6.76, 8.07, 8.47], [0.88, 4.14, 8.81], [-6.64, 10.57, 8.5], [-3.8, 8.55, 10.25], [1.91, 2.96, 10.26], [3.82, 6.05, 10.26], [1.92, 6.18, 10.24], [3.87, 8.07, 10.19], [-5.77, 12.67, 10.22], [-3.84, 10.51, 10.23], [-6.69, 8.58, 11.89], [-4.78, 11.61, 11.89], [-2.87, 14.63, 11.89], [4.78, 6.07, 11.89], [6.69, 8.02, 11.89], [0.96, 4.11, 11.89], [-6.69, 10.55, 11.89], [-3.82, 8.58, 13.54], [1.91, 3.03, 13.54], [3.82, 6.06, 13.54], [1.91, 6.07, 13.54], [3.82, 8.02, 13.54], [-5.73, 12.68, 13.54], [-3.82, 10.55, 13.54], [-6.69, 8.58, 15.2], [-4.78, 11.61, 15.2], [-2.87, 14.63, 15.2], [4.78, 6.07, 15.2], [6.69, 8.02, 15.2], [0.96, 4.11, 15.2], [-6.69, 10.55, 15.2], [-3.82, 8.58, 16.85], [1.91, 3.03, 16.85], [3.82, 6.06, 16.85], [1.91, 6.07, 16.85], [3.82, 8.02, 16.85], [-5.73, 12.68, 16.85], [-3.82, 10.55, 16.85], [-6.69, 8.58, 18.51], [-4.78, 11.61, 18.51], [-2.87, 14.63, 18.51], [4.78, 6.07, 18.51], [6.69, 8.02, 18.51], [0.96, 4.11, 18.51], [-6.69, 10.55, 18.51], [-3.72, 8.6, 20.12], [1.97, 3.06, 20.16], [3.86, 6.06, 20.2], [1.94, 6.05, 20.17], [3.84, 8.04, 20.2], [-5.66, 12.69, 20.16], [-3.77, 10.57, 20.21], [-6.44, 8.52, 21.63], [-4.71, 11.6, 21.87], [-2.84, 14.69, 21.81], [4.77, 6.19, 21.91], [6.5, 8.11, 21.66], [1.01, 4.09, 21.86], [-6.54, 10.42, 21.71], [-3.91, 8.45, 23.61], [1.95, 2.8, 23.41], [4.02, 5.75, 23.61], [2.01, 6.32, 23.65], [3.83, 8.72, 23.75], [-5.97, 12.66, 23.1], [-3.83, 10.52, 23.71], [-9.19, 8.85, 7.2], [-3.8, 3.44, 7.09], [-2.1, 6.02, 7.1], [-3.95, 5.73, 6.97], [-1.9, 7.83, 6.86], [-1.84, 4.18, 6.83], [0.31, 2.14, 6.94], [4.83, 8.57, 8.48], [-0.93, 3.05, 8.5], [0.92, 6.09, 8.58], [-0.96, 6.1, 8.64], [1.03, 8.07, 8.47], [2.79, 12.71, 8.81], [4.82, 10.57, 8.5], [-1.89, 17.13, 10.25], [3.82, 11.54, 10.26], [-1.92, 6.05, 10.26], [-3.82, 6.18, 10.24], [-1.86, 8.07, 10.19], [-1.95, 4.1, 10.22], [-0.02, 1.94, 10.23], [4.78, 8.58, 11.89], [-0.96, 3.03, 11.89], [0.96, 6.06, 11.89], [-0.96, 6.07, 11.89], [0.96, 8.02, 11.89], [2.87, 12.68, 11.89], [4.78, 10.55, 11.89], [0.0, 0.01, 13.54], [3.82, 11.61, 13.54], [-1.91, 6.06, 13.54], [-3.82, 6.07, 13.54], [-1.91, 8.02, 13.54], [-1.91, 4.11, 13.54], [0.0, 1.97, 13.54], [4.78, 8.58, 15.2], [-0.96, 3.03, 15.2], [0.96, 6.06, 15.2], [-0.96, 6.07, 15.2], [0.96, 8.02, 15.2], [2.87, 12.68, 15.2], [4.78, 10.55, 15.2], [0.0, 0.01, 16.85], [3.82, 11.61, 16.85], [-1.91, 6.06, 16.85], [-3.82, 6.07, 16.85], [-1.91, 8.02, 16.85], [-1.91, 4.11, 16.85], [0.0, 1.97, 16.85], [4.78, 8.58, 18.51], [-0.96, 3.03, 18.51], [0.96, 6.06, 18.51], [-0.96, 6.07, 18.51], [0.96, 8.02, 18.51], [2.87, 12.68, 18.51], [4.78, 10.55, 18.51], [0.0, 0.05, 20.15], [3.82, 11.61, 20.14], [-1.85, 6.01, 20.21], [-3.76, 6.01, 20.08], [-1.84, 7.98, 20.19], [-1.87, 4.08, 20.22], [0.06, 1.99, 20.06], [4.7, 8.7, 21.88], [-0.86, 2.91, 21.79], [1.02, 5.99, 21.86], [-0.88, 6.04, 21.88], [1.01, 7.96, 21.77], [2.64, 12.55, 21.75], [4.75, 10.71, 21.9], [7.51, 8.47, 23.34], [3.87, 11.94, 23.43], [-1.73, 5.71, 23.58], [-3.44, 5.52, 22.97], [-1.83, 8.55, 23.52], [-1.41, 3.81, 23.8], [0.3, 1.67, 22.95], [-4.24, 6.27, 36.36], [1.35, 14.12, 35.58], [-5.8, 7.67, 34.84], [1.35, 14.13, 33.29], [-5.81, 7.68, 32.48], [-4.2, 6.24, 31.71], [-5.8, 7.67, 30.18], [-4.19, 6.26, 29.42], [1.41, 14.08, 28.63], [-4.16, 6.24, 27.0], [1.41, 14.05, 26.41], [-5.87, 7.58, 25.49], [0.54, 1.99, 36.36], [6.13, 9.83, 35.58], [-1.02, 3.39, 34.84], [6.12, 9.84, 33.29], [-1.03, 3.4, 32.48], [0.57, 1.95, 31.71], [-1.01, 3.43, 30.16], [0.56, 1.97, 29.38], [6.15, 9.81, 28.56], [0.54, 1.97, 27.0], [6.13, 9.79, 26.26], [-1.04, 3.39, 25.44], [-5.35, 9.85, 36.36], [-7.41, 9.12, 35.58], [-6.92, 11.25, 34.84], [-7.41, 9.12, 33.29], [-6.92, 11.25, 32.48], [-5.32, 9.81, 31.71], [-6.92, 11.24, 30.14], [-5.29, 9.77, 29.4], [-7.38, 9.07, 28.69], [-5.3, 9.73, 27.05], [-7.38, 9.05, 26.48], [-6.87, 11.16, 25.79], [-1.69, 9.13, 36.36], [-3.75, 8.4, 35.58], [-3.25, 10.53, 34.84], [-3.75, 8.41, 33.29], [-3.26, 10.54, 32.48], [-1.66, 9.1, 31.71], [-3.24, 10.52, 30.17], [-1.66, 9.09, 29.33], [-3.7, 8.33, 28.48], [-1.66, 9.08, 26.95], [-3.72, 8.32, 26.11], [-3.5, 10.5, 25.41], [-0.57, 5.56, 36.36], [-2.63, 4.83, 35.58], [-2.14, 6.96, 34.84], [-2.64, 4.84, 33.29], [-2.15, 6.97, 32.48], [-0.54, 5.52, 31.71], [-2.13, 6.98, 30.15], [-0.51, 5.57, 29.39], [-2.57, 4.84, 28.65], [-0.55, 5.62, 26.94], [-2.57, 4.77, 26.46], [-1.75, 7.61, 24.91], [3.09, 4.85, 36.36], [1.03, 4.12, 35.58], [1.52, 6.24, 34.84], [1.03, 4.12, 33.29], [1.52, 6.25, 32.48], [3.12, 4.81, 31.71], [1.53, 6.26, 30.17], [3.11, 4.79, 29.39], [1.03, 4.11, 28.54], [3.09, 4.81, 27.01], [1.03, 4.12, 26.25], [1.58, 6.22, 25.38], [-2.8, 12.7, 36.36], [-4.86, 11.98, 35.58], [-4.37, 14.1, 34.84], [-4.86, 11.98, 33.29], [-4.38, 14.11, 32.48], [-2.77, 12.67, 31.71], [-4.37, 14.1, 30.14], [-2.74, 12.64, 29.41], [-4.82, 11.92, 28.69], [-2.76, 12.61, 27.04], [-4.84, 11.92, 26.48], [-4.29, 14.04, 25.63], [0.86, 11.99, 36.36], [-1.2, 11.26, 35.58], [-0.71, 13.39, 34.84], [-1.2, 11.27, 33.29], [-0.71, 13.4, 32.48], [0.89, 11.95, 31.71], [-0.7, 13.38, 30.17], [0.86, 11.93, 29.37], [-1.18, 11.2, 28.49], [0.87, 11.89, 26.99], [-1.26, 11.16, 26.11], [-0.55, 13.28, 25.53], [1.98, 8.42, 36.36], [-0.08, 7.69, 35.58], [0.41, 9.82, 34.84], [-0.09, 7.7, 33.29], [0.4, 9.83, 32.48], [2.01, 8.38, 31.71], [0.39, 9.8, 30.14], [2.02, 8.37, 29.42], [-0.01, 7.68, 28.5], [2.07, 8.38, 27.0], [0.07, 7.77, 26.21], [0.58, 9.92, 25.35], [5.64, 7.7, 36.36], [3.58, 6.97, 35.58], [4.07, 9.1, 34.84], [3.58, 6.98, 33.29], [4.06, 9.11, 32.48], [5.67, 7.67, 31.71], [4.08, 9.11, 30.15], [5.69, 7.66, 29.36], [3.61, 6.93, 28.62], [5.69, 7.63, 26.96], [3.62, 6.9, 26.37], [4.09, 9.03, 25.4], [-0.25, 15.56, 36.36], [-2.31, 14.83, 35.58], [-1.82, 16.96, 34.84], [-2.32, 14.84, 33.29], [-1.83, 16.97, 32.48], [-0.22, 15.53, 31.71], [-1.83, 16.97, 30.15], [-0.22, 15.51, 29.42], [-2.26, 14.77, 28.61], [-0.2, 15.48, 27.06], [-2.22, 14.7, 26.35], [-1.77, 16.88, 25.68], [4.52, 11.28, 36.36], [2.46, 10.55, 35.58], [2.96, 12.67, 34.84], [2.46, 10.55, 33.29], [2.95, 12.68, 32.48], [4.56, 11.24, 31.71], [2.95, 12.69, 30.14], [4.58, 11.26, 29.42], [2.52, 10.49, 28.65], [4.58, 11.23, 27.04], [2.54, 10.48, 26.43], [3.02, 12.62, 25.71]], "largest_force_eV_per_A": 0.029}, "notes_on_the_results": {"warnings": ["The Fermi level has reached r²SCAN's own conduction band, whose carriers hold it back, so the barriers are less sure. The edges are read just behind the relaxed atoms.", "A negative barrier's size isn't reliable, since the edges were corrected after the charge had settled, and the k-mesh misses the band's extremum. It means that there is little or no barrier, and that the other is about the gap.", "The joined cell has rearranged, moving an atom of O in InGaZnO₄ by 1.4 Å, and another search could end elsewhere."]}, "run_times": ["structure search with the learned potential PET-MAD and D3 (375 atoms): 1,107 s on 16 vCPUs (Intel Xeon).", "r²SCAN+rVV10 potentials and edges of a bulk crystal in our DFT code (7 atoms): 7 s on 16 vCPUs (AMD EPYC).", "HSE06 band edges of a bulk crystal in our DFT code (7 atoms): 10 s on 16 vCPUs (AMD EPYC).", "r²SCAN+rVV10 relaxation of a slab in our DFT code, 3 runs (144 to 375 atoms): 221 to 2,547 s each on 16 vCPUs (AMD EPYC, Intel Xeon).", "r²SCAN+rVV10 single point of a slab in our DFT code (375 atoms): 836 s on 60 vCPUs (Intel Xeon).", "r²SCAN+rVV10 single point of a slab in our DFT code, 2 runs (144 to 231 atoms): 133 to 295 s each on 16 vCPUs (AMD EPYC, Intel Xeon)."]}